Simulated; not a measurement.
{"series": "The wires of TiN (rock salt) along [100]", "what_changes": "the diameter, and with it the cross-section's shape and any surplus element", "about": "These values are gathered from the members' own records, and the series may have further members that aren't given here. A pair of members is compared in the methods that have both. The methods disagree on it if two put it in opposite orders, each by more than any stated margin, and it's otherwise too close to tell if one is within that margin. Signs are counted likewise. A percentage is null where the mean size is within the margin. Agreement between methods doesn't show that they're right.", "quantities": [{"quantity": "the ballistic conductance per area along [100], in 1/(fΩ m²)", "methods_and_checks": ["Plane-wave DFT in VASP, for perfect, free-standing cuts through the crystal, relaxed in r²SCAN in their shortest repeat, and scaled to each other method's lattice. Sizes are nominal. The ballistic conductance counts the open channels at 300 K, and isn't a resistivity. It hasn't been checked against measurements."], "members": [{"member": "0.48 nm, of Ti4N4", "r²SCAN": 1.3, "PBEsol": 1.31, "RPBE": 1.27}, {"member": "0.59 nm, of Ti6N6", "r²SCAN": 1.43, "PBEsol": 1.46, "RPBE": 1.4}, {"member": "0.83 nm, of Ti12N12", "r²SCAN": 1.15, "PBEsol": 1.16, "RPBE": 1.13}, {"member": "0.96 nm, of Ti16N16", "note": "It has moments in r²SCAN, unlike the bulk in these runs. r²SCAN tends to overestimate a metal's moments, so they may be too large or spurious. Its moments gain only 22 meV, on few k-points, and weren't checked on denser ones, which removed some such gains in other wires.", "r²SCAN": 0.995, "PBEsol": 1.16, "RPBE": 1.02}, {"member": "1.19 nm, of Ti25N25", "r²SCAN": 1.14, "PBEsol": 1.18, "RPBE": 1.13}, {"member": "1.60 nm, of Ti45N45", "r²SCAN": 1.03, "PBEsol": 1.04, "RPBE": 1.01}], "agreement": {"margin": 0.03, "all methods": {"on_each_member's_sign": {"agree": 6, "disagree": 0}, "on_each_pair's_order": {"agree": 11, "disagree": 1, "too_close_to_tell": 3}}, "PBEsol against r²SCAN": {"on_each_member's_sign": {"agree": 6, "disagree": 0}, "on_each_pair's_order": {"agree": 11, "disagree": 1, "too_close_to_tell": 3}, "mean_difference": 0.0442, "mean_absolute_difference_as_percent_of_the_mean_size": 3.8, "mean_absolute_difference_in_changes_between_members_as_percent_of_their_mean_size": 29.5}, "RPBE against r²SCAN": {"on_each_member's_sign": {"agree": 6, "disagree": 0}, "on_each_pair's_order": {"agree": 13, "disagree": 0, "too_close_to_tell": 2}, "mean_difference": -0.0142, "mean_absolute_difference_as_percent_of_the_mean_size": 1.9, "mean_absolute_difference_in_changes_between_members_as_percent_of_their_mean_size": 11.2}}}, {"quantity": "the excess energy over the bulk and any surplus element, for the nominal surface, in J/m²", "methods_and_checks": ["Plane-wave DFT in VASP, for perfect, free-standing cuts through the crystal, relaxed in r²SCAN in their shortest repeat, and scaled to each other method's lattice. Sizes are nominal. The ballistic conductance counts the open channels at 300 K, and isn't a resistivity. It hasn't been checked against measurements."], "members": [{"member": "0.48 nm, of Ti4N4", "r²SCAN": 2.16, "PBEsol": 2.18, "RPBE": 1.6}, {"member": "0.59 nm, of Ti6N6", "r²SCAN": 2.03, "PBEsol": 2.05, "RPBE": 1.47}, {"member": "0.83 nm, of Ti12N12", "r²SCAN": 1.9, "PBEsol": 1.92, "RPBE": 1.36}, {"member": "0.96 nm, of Ti16N16", "note": "It has moments in r²SCAN, unlike the bulk in these runs. r²SCAN tends to overestimate a metal's moments, so they may be too large or spurious. Its moments gain only 22 meV, on few k-points, and weren't checked on denser ones, which removed some such gains in other wires.", "r²SCAN": 1.89, "PBEsol": 1.91, "RPBE": 1.36}, {"member": "1.19 nm, of Ti25N25", "r²SCAN": 1.8, "PBEsol": 1.81, "RPBE": 1.27}, {"member": "1.60 nm, of Ti45N45", "r²SCAN": 1.97, "PBEsol": 1.99, "RPBE": 1.43}], "agreement": {"margin": 0.03, "all methods": {"on_each_member's_sign": {"agree": 6, "disagree": 0}, "on_each_pair's_order": {"agree": 14, "disagree": 0, "too_close_to_tell": 1}}, "PBEsol against r²SCAN": {"on_each_member's_sign": {"agree": 6, "disagree": 0}, "on_each_pair's_order": {"agree": 14, "disagree": 0, "too_close_to_tell": 1}, "mean_difference": 0.0183, "mean_absolute_difference_as_percent_of_the_mean_size": 0.9, "mean_absolute_difference_in_changes_between_members_as_percent_of_their_mean_size": 2.2}, "RPBE against r²SCAN": {"on_each_member's_sign": {"agree": 6, "disagree": 0}, "on_each_pair's_order": {"agree": 14, "disagree": 0, "too_close_to_tell": 1}, "mean_difference": -0.543, "mean_absolute_difference_as_percent_of_the_mean_size": 27.7, "mean_absolute_difference_in_changes_between_members_as_percent_of_their_mean_size": 10.5}}}]}